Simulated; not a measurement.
{"formula": "Ba2SrSb2", "space_group": "P-3m1", "property": "phonon spectrum", "method": {"name": "harmonic phonons by finite displacements in r²SCAN+rVV10", "program": "The DFT code for the forces and phonopy 4.13 for the interpolation, with our own scripts for the force constants and sums", "known_error": "In our tests of r²SCAN on insulators without moments, the highest optical frequency at Γ, without any longitudinal shift, was typically 1.3% from the measured one (91 crystals) and the entropy at 298 K 1.2% (62), with nine in ten within about 6 and 4%, but one soft polar mode was 30% too low."}, "notes": ["The force constants are from frozen waves at 4 distinct wavevectors, on a superlattice that is at least 11 Å across.", "The LO–TO splitting is from Born charges and ε∞ found by perturbation theory with r²SCAN.", "The optical frequencies at Γ are without the shift of the longitudinal modes.", "The sums over the modes are given whether or not the crystal survives to each temperature, and leave out anharmonicity and thermal expansion.", "An instability between the calculated wavevectors could be missed, as could a weak one to a uniform strain.", "The Debye temperature is that of a Debye spectrum with the same mean frequency, and can lie far from the usual one, which rests on the sound waves.", "The dispersion's lines are in the reciprocal axes of the conventional cell, and run from Γ up to the wave that doubles the primitive cell. A point with * is interpolated, which is least sure for the lowest branches, and can make a real mode imaginary. At ζ = 0 the longitudinal modes have their shift for that direction.", "The values leave out spin–orbit coupling."], "caution": "The crystal's structure or ground state is in some doubt; see the notes after the results.", "values": {"has_imaginary_modes": false, "highest_frequency_cm-1": 145, "optical_frequencies_at_gamma_cm-1": [60, 60, 70, 85, 85, 85, 94, 98, 117, 117, 122, 122], "highest_longitudinal_frequency_at_gamma_cm-1": 145, "frequencies_at_zone_boundary_cm-1": {"A": [31, 31, 51, 51, 61, 63, 82, 86, 86, 109, 110, 119, 119, 121, 121], "M": [38, 44, 49, 54, 58, 78, 78, 79, 93, 102, 103, 113, 114, 125, 127], "L": [39, 44, 55, 56, 68, 74, 77, 84, 89, 100, 105, 114, 118, 122, 126]}, "dispersion_cm-1": {"(ζ, 0, 0)": {"ζ = 0": [0, 0, 0, 60, 60, 70, 85, 85, 94, 94, 98, 117, 122, 122, 145], "ζ = 1/8*": [13, 15, 27, 60, 61, 68, 84, 88, 89, 93, 100, 116, 122, 123, 143], "ζ = 1/4*": [24, 29, 49, 59, 59, 66, 82, 82, 89, 97, 101, 115, 119, 124, 138], "ζ = 3/8*": [34, 41, 48, 58, 59, 74, 79, 79, 89, 100, 106, 113, 114, 125, 131], "ζ = 1/2": [38, 44, 49, 54, 58, 78, 78, 79, 93, 102, 103, 113, 114, 125, 127]}, "(ζ, ζ, 0)": {"ζ = 0": [0, 0, 0, 60, 60, 70, 85, 85, 94, 94, 98, 117, 122, 122, 145], "ζ = 1/6*": [21, 38, 51, 55, 64, 67, 80, 83, 88, 98, 100, 117, 118, 123, 135], "ζ = 1/4*": [27, 45, 46, 56, 67, 74, 81, 85, 88, 99, 105, 110, 119, 122, 127], "ζ = 1/3*": [27, 43, 43, 62, 62, 78, 80, 92, 92, 101, 101, 112, 112, 124, 124], "ζ = 1/2": [38, 44, 49, 54, 58, 78, 78, 79, 93, 102, 103, 113, 114, 125, 127]}, "(0, 0, ζ)": {"ζ = 0": [0, 0, 0, 60, 60, 70, 85, 85, 90, 98, 117, 117, 122, 122, 123], "ζ = 1/8*": [10, 10, 17, 59, 59, 72, 85, 85, 88, 99, 117, 117, 122, 122, 122], "ζ = 1/4*": [20, 20, 33, 56, 56, 76, 81, 85, 85, 102, 118, 118, 119, 122, 122], "ζ = 3/8*": [28, 28, 48, 53, 53, 73, 80, 85, 85, 105, 115, 118, 118, 121, 121], "ζ = 1/2": [31, 31, 51, 51, 61, 63, 82, 86, 86, 109, 110, 119, 119, 121, 121]}}, "density_of_states": {"bin_width_cm-1": 10, "percent_of_modes": [0, 1, 2, 6, 8, 9, 9, 10, 14, 9, 7, 11, 12, 2, 0]}, "mean_frequency_cm-1": 84, "mean_frequency_by_element_cm-1": {"Ba": 80, "Sr": 78, "Sb": 90}, "debye_temperature_of_the_mean_frequency_K": 160, "widest_gap_cm-1": 0, "zero_point_energy_meV_per_atom": 15.5, "vibrational_free_energy_meV_per_atom": {"50 K": 14, "100 K": 4, "200 K": -30, "298 K": -76, "600 K": -262, "1000 K": -569}, "vibrational_entropy_J_per_K_mol_atoms": {"50 K": 10.7, "100 K": 24.0, "200 K": 40.1, "298 K": 49.8, "600 K": 67.1, "1000 K": 79.8}, "isochoric_heat_capacity_J_per_K_mol_atoms": {"50 K": 15.7, "100 K": 21.9, "200 K": 24.1, "298 K": 24.6, "600 K": 24.8, "1000 K": 24.9}, "isochoric_specific_heat_at_298_K_J_per_g_K": 0.203, "mean_on_site_force_constant_N_per_m": {"Ba": 60, "Sr": 35, "Sb": 64}, "rms_displacement_along_one_axis_at_298_K_Å": {"Ba": 0.131, "Sr": 0.151, "Sb": 0.122}, "rms_displacement_along_one_axis_at_0_K_Å": {"Ba": 0.044, "Sr": 0.053, "Sb": 0.043}, "rms_displacement_by_axis_at_298_K_Å": {"Ba": {"c": 0.138, "perpendicular to c": 0.127}, "Sr": {"c": 0.149, "perpendicular to c": 0.152}, "Sb": {"c": 0.12, "perpendicular to c": 0.123}}}, "structure": {"cell": {"a": 5.769, "c": 7.328}, "sites": [["Ba", "2d", "1/3", "2/3", 0.3037], ["Sr", "1a", 0, 0, 0], ["Sb", "2d", "1/3", "2/3", 0.796]], "relaxed_in": "r²SCAN+rVV10", "starting_structure": "a guess, made by putting other elements into another crystal's structure, and relaxing or resizing it with learned potentials"}, "ground_state": {"method": "r²SCAN+rVV10", "program": "dft", "energy_above_hull_meV_per_atom": 55, "magnetic_order": "none"}, "notes_on_the_results": {"notes": ["The zone's boundary is listed only where a wave doubles the cell. The softest mode there has 42% of its kinetic energy on Sb, 40% on Ba and 19% on Sr, and moves the atoms mostly perpendicular to c. Sr moves furthest.", "The spectrum has no gap wider than 6 cm⁻¹.", "The remaining notes are on the crystal's structure and ground state.", "In r²SCAN+rVV10, a gap as narrow as this crystal's is often half the real one, or less."]}, "run_times": {"this_property": ["r²SCAN+rVV10 single point (5 atoms, 288 k-points): 25 s on 4 vCPUs (Intel Xeon).", "r²SCAN+rVV10 single point, 21 runs: from 6 s (5 atoms, 288 k-points) to 45 s (10 atoms, 144 k-points) on 16 vCPUs, summing to 10 min.", "r²SCAN DFPT permittivity and Born charges with their ground state (5 atoms, 144 k-points, further k-points of its own for the field's response): 31 s on 16 vCPUs (Intel Xeon).", "phonopy, phonon spectrum and thermal properties from given force constants (5 atoms): 1 s on 4 vCPUs (Intel Xeon).", "phonopy, phonon density of states from given force constants (5 atoms): 1 s on 4 vCPUs (Intel Xeon).", "phonopy, phonon dispersion from given force constants (5 atoms): 1 s on 4 vCPUs (Intel Xeon).", "Together these used 3.0 vCPU-hours."]}}